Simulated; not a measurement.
{"material": "Pm-3m RuAl(100) on F-43m CdTe(100)", "family": "metals on semiconductors and insulators", "design": {"substrate": "CdTe", "film": "RuAl", "fit": 1}, "method": "One abrupt interface between two stoichiometric slabs in vacuum, at 0 K, with the film strained to the substrate. Indices are on the axes of each space group's standard setting. Each crystal was relaxed beforehand in r²SCAN+rVV10 in VASP. The learned potential PET-MAD ranked its faces and endings, and with D3 chose the arrangement, and but for magnetic metals and some other magnets set the film's thinning and inner displacements and each slab's far face, which DFT holds as they are. r²SCAN+rVV10 in our DFT code (PAW, 480 eV, dipole correction) relaxed up to 6 Å on each side of the interface, and the same atoms of each slab alone, for up to three pairs of endings. The values are those of the pair with the highest work of separation less the cost of its two cuts, which is the potential's less what the bare slabs gain in DFT. Band edges are those of the unstrained bulk crystals in HSE06, plus any spin–orbit shift from r²SCAN in VASP, lined up by the atoms' potentials in each slab's middle, and followed to the interface along any field there.", "check_against_measurements": {"summary": "The barriers were compared with published measurements on 249 pairs, whatever face was measured and with a pair's two barriers related by its measured gap, and were 0.45 eV off for electrons and 0.53 for holes (root mean square), with the largest misses on wide gaps. Their differences between two substrates under one metal beat predicting none, though for electrons only narrowly without the gaps of over 5 eV, but those between two metals on one substrate didn't: they were 0.44 eV off against 0.38, though 70% of those measured at 0.2 eV or more had the right sign. The works were compared with those of 62 pairs, mostly from liquid drops on ceramics or glass and then raised by 28% (the median by which the solid metals' calculated surface energies exceed their liquids' measured surface tensions), and were 0.76 J/m² too high on average, most of all on nitrides, SiC and diamond, and their differences were worse than predicting none (1.04 against 0.54 J/m²). The dipole is unchecked. Where two metals' barriers were calculated to differ by 0.65 eV or more, the measured difference was typically a third of that, so a ranking of metals is the calculation's, and may not hold in real contacts. The 25 electron barriers that were calculated at 0.6 eV or less, with 1.5 eV or more for holes, were 0.5 eV too low on average. About a fifth of the library was added after this comparison: most of its magnets, ordered alloys and semimetals, every crystal of over 24 atoms, and those with Pr, Nd or a noble gas. Eleven electron barriers with those metals, seven of them Cr's, were then 0.77 eV off, or 0.43 without Cr on BN, which was 2.2 eV too low. Three more were stopped unfinished.", "properties": {"electron barrier": {"bar": "missed, with an error in a change of substrate of 0.63 eV, against a bar of 0.40 and 1.31 for predicting no change", "least_change_taken_as_resolved": "0.65 eV"}, "hole barrier": {"bar": "missed, with an error in a change of substrate of 0.80 eV, against a bar of 0.40 and 1.71 for predicting no change", "least_change_taken_as_resolved": "0.8 eV"}}, "failed": {"a barrier's change between two metals on one substrate": "an error of 0.44 eV, against a bar of 0.40 and 0.38 for predicting no change", "work of separation": "an error in a change of 1.04 J/m², against a bar of 0.45 and 0.54 for predicting no change"}}, "known_limit": "Against measurements of liquid metals on crystals with a gap, this method's works of separation did worse than predicting no change. They are those of ideal, clean faces, and can be many times the measured ones, above all on diamond, SiC and nitrides. Our DFT code often warns that a k-mesh, which is shifted off Γ, lacks the crystal's symmetry. For 107 bulk crystals with that warning, the HSE06 gaps were within 0.1 eV of VASP's. Its effect on the slabs is untested.", "warnings": ["Nothing tests how far the two crystals would react in time, or whether this interface could be grown. Other faces, endings or oxygen contents can give very different values."], "caution": "Some of these results are doubtful; see the notes after them.", "substrate": {"formula": "CdTe", "space_group": "F-43m", "lattice_lengths_A": [6.527, 6.527, 6.527], "face": "(100)", "cells_in_the_ending": 2, "outer_planes_before_relaxing": "Cd, Te₂ at 1.6 Å", "on_the_relaxed_bare_face": "each element's outermost atom lies at a depth of 0.0 Å for Cd and 0.0 Å for Te", "hse06_gap_eV": 1.29, "r2scan_rvv10_gap_without_spin_orbit_coupling_eV": 1.17, "spin_orbit_coupling_included": true, "bare_ionisation_energy_eV": 5.31, "bare_electron_affinity_eV": 4.01}, "film": {"formula": "RuAl", "space_group": "Pm-3m", "lattice_lengths_A": [2.979, 2.979, 2.979], "face": "(100)", "cells_in_the_ending": 1, "outer_planes_before_relaxing": "Ru, Al at 1.5 Å, Ru at 3.0 Å", "on_the_relaxed_bare_face": "each element's outermost atom lies at a depth of 0.0 Å for Ru and 1.4 Å for Al", "note": "The lattice lengths are the unstrained crystal's, and the bare levels the strained film's.", "bare_work_function_eV": 4.45}, "fit": "5 cells of RuAl(100) on 2 of CdTe(100), with [02-1] along [001], in 42.6 Å² and 68 atoms; the film is strained by −2.0% and −2.0% in the plane and +2.2% along its normal", "values": {"electron_barrier_eV": -0.1, "hole_barrier_eV": 1.39, "work_of_separation_J_per_m2": 2.76, "shortest_distance_across_A": 2.54, "interface_dipole_eV": 0.53}, "standard_errors": {"electron_barrier_eV": 0.2, "hole_barrier_eV": 0.2, "interface_dipole_eV": 0.2}, "definitions": {"electron_barrier_eV": "The substrate's conduction edge less the Fermi level.", "hole_barrier_eV": "The Fermi level less the substrate's valence edge.", "work_of_separation_J_per_m2": "The energy to part the interface into two relaxed slabs, with the film still strained.", "shortest_distance_across_A": "The shortest distance between an atom of the substrate and one of the film.", "interface_dipole_eV": "How far joining raises the film's levels against the substrate's, from where a common vacuum level puts them.", "standard_errors": "Rough allowances for tied endings, a field in a slab, charge in r²SCAN's bands or a semimetal's gap on the k-mesh. They aren't statistical, and leave out the method's own error."}, "search": ["the learned potential PET-MAD, with D3's dispersion, relaxed 32 placings of 4 pairs of endings, and has a work of separation of 2.78 J/m² for this one", "CdTe(100) is made neutral by a partly filled outer plane, and ends, before relaxing and in 2 cells of its face, in Cd, Te₂ at 1.6 Å", "RuAl ends, before relaxing and in one cell of its face, in Ru, Al at 1.5 Å, Ru at 3.0 Å"], "other_endings": ["in the same DFT with CdTe ending in Te, Cd₂ at 1.6 Å, which ranks 0.29 J/m² behind: electron barrier 0.42 eV, hole barrier 0.87 eV, dipole −0.93 eV and work of separation 2.72 J/m², with a bare ionisation energy of 6.25 eV for CdTe and Ru–Te nearest across (its joined cell's furthest atom, of Te, moved 1.56 Å; less sure, for a rearranged joined cell and a slab that may have changed form)"], "bonding": "shortest distance across 2.54 Å (Ru–Te, the film's atom first); contacts within 1.17 times their covalent radii and 0.7 Å of both atoms' shortest: Ru–Te 18.8 per nm² at 2.54–2.72 Å, Ru–Cd 18.8 per nm² at 2.67–3.20 Å", "structure": {"cell_A": [[4.615, 4.615, 0.0], [-4.615, 4.615, 0.0], [0.0, 0.0, 44.8]], "symbols": "Cd Te Te Cd Cd Te Te Cd Cd Te Te Cd Cd Te Te Cd Cd Te Te Cd Cd Te Te Cd Cd Te Te Cd Al Ru Al Ru Al Ru Al Ru Al Ru Al Ru Al Ru Al Ru Al Ru Al Ru Al Ru Al Ru Al Ru Al Ru Al Ru Al Ru Al Ru Al Ru Al Ru Al Ru", "substrate_atoms": 28, "positions_from_the_learned_potential_A": [[-2.31, 6.92, 6.59], [-0.32, 2.31, 6.63], [0.32, 6.92, 6.63], [0.0, 0.0, 8.31], [0.0, 4.62, 8.31], [2.31, 4.6, 9.96], [-2.31, 4.63, 9.96], [-2.31, 6.92, 11.58], [-2.31, 2.31, 11.58], [0.0, 2.31, 13.21], [-0.0, 6.92, 13.21], [-4.62, 4.62, 14.85], [0.0, 4.62, 14.85], [2.31, 4.62, 16.48], [-2.31, 4.62, 16.48], [-2.31, 6.92, 18.11], [-2.31, 2.31, 18.11], [-0.0, 2.31, 19.74], [-0.0, 6.92, 19.74], [-4.62, 4.62, 21.37], [0.0, 4.62, 21.37], [2.22, 4.22, 23.1], [-2.28, 4.9, 23.0], [-1.85, 5.62, 25.8], [-2.0, 2.24, 23.61], [-0.23, 1.55, 26.09], [1.29, 7.32, 26.2], [0.89, 4.35, 25.88], [1.56, 7.22, 38.21], [-3.98, 4.45, 36.88], [1.56, 7.22, 35.33], [-3.98, 4.45, 33.85], [1.56, 7.22, 32.35], [-3.98, 4.45, 30.85], [1.58, 7.21, 29.36], [-3.99, 4.48, 27.88], [-0.29, 1.69, 38.21], [-1.21, 3.53, 36.88], [-0.29, 1.68, 35.33], [-1.21, 3.53, 33.85], [-0.29, 1.69, 32.35], [-1.21, 3.54, 30.84], [-0.29, 1.74, 29.36], [-1.21, 3.51, 27.66], [0.64, 4.46, 38.21], [-0.29, 6.3, 36.88], [0.64, 4.45, 35.33], [-0.29, 6.3, 33.85], [0.64, 4.45, 32.35], [-0.29, 6.29, 30.84], [0.65, 4.43, 29.3], [-0.31, 6.26, 27.88], [3.41, 3.53, 38.21], [2.48, 5.38, 36.88], [3.41, 3.53, 35.33], [2.48, 5.38, 33.85], [3.41, 3.53, 32.35], [2.49, 5.37, 30.83], [3.41, 3.54, 29.32], [2.51, 5.43, 27.79], [-2.13, 5.38, 38.21], [1.56, 2.61, 36.88], [-2.13, 5.38, 35.33], [1.56, 2.61, 33.85], [-2.13, 5.38, 32.35], [1.56, 2.61, 30.84], [-2.16, 5.35, 29.35], [1.58, 2.58, 27.82]], "relaxed_positions_A": [[-2.31, 6.92, 6.59], [-0.32, 2.31, 6.63], [0.32, 6.92, 6.63], [0.0, 0.0, 8.31], [0.0, 4.62, 8.31], [2.31, 4.6, 9.96], [-2.31, 4.63, 9.96], [-2.31, 6.92, 11.58], [-2.31, 2.31, 11.58], [0.0, 2.31, 13.21], [0.0, 6.92, 13.21], [-4.62, 4.62, 14.85], [0.0, 4.62, 14.85], [2.31, 4.62, 16.48], [-2.31, 4.62, 16.48], [-2.31, 6.92, 18.11], [-2.31, 2.31, 18.11], [0.0, 2.31, 19.74], [0.0, 6.92, 19.74], [-4.62, 4.62, 21.37], [0.0, 4.62, 21.37], [2.25, 4.24, 23.05], [-2.29, 4.93, 22.98], [-1.83, 5.59, 25.81], [-2.0, 2.27, 23.6], [-0.2, 1.58, 26.09], [1.3, 7.29, 26.24], [0.91, 4.34, 25.92], [1.56, 7.23, 38.24], [-3.98, 4.45, 36.91], [1.56, 7.22, 35.36], [-3.98, 4.45, 33.88], [1.56, 7.22, 32.36], [-3.99, 4.45, 30.87], [1.59, 7.22, 29.36], [-4.01, 4.48, 27.88], [-0.28, 1.69, 38.24], [-1.21, 3.53, 36.91], [-0.28, 1.69, 35.36], [-1.21, 3.53, 33.88], [-0.28, 1.68, 32.36], [-1.2, 3.54, 30.87], [-0.29, 1.75, 29.38], [-1.21, 3.53, 27.69], [0.64, 4.46, 38.24], [-0.28, 6.3, 36.91], [0.64, 4.45, 35.36], [-0.28, 6.3, 33.88], [0.64, 4.46, 32.37], [-0.28, 6.29, 30.85], [0.66, 4.43, 29.29], [-0.34, 6.29, 27.91], [3.41, 3.53, 38.24], [2.49, 5.38, 36.91], [3.41, 3.53, 35.36], [2.48, 5.38, 33.88], [3.41, 3.52, 32.37], [2.48, 5.38, 30.86], [3.41, 3.55, 29.35], [2.54, 5.44, 27.8], [-2.13, 5.38, 38.24], [1.56, 2.61, 36.91], [-2.13, 5.38, 35.36], [1.56, 2.61, 33.88], [-2.13, 5.38, 32.37], [1.57, 2.62, 30.86], [-2.17, 5.33, 29.38], [1.61, 2.53, 27.83]], "largest_force_eV_per_A": 0.047}, "notes_on_the_results": {"warnings": ["CdTe's bare levels, and so the dipole, are those of its partly filled plane, and may be far from a real surface's. So may the line-up, where the crystals hardly bond.", "The Fermi level has reached r²SCAN's own conduction band, whose carriers hold it back, so the barriers are less sure. The edges are read just behind the relaxed atoms.", "A negative barrier's size isn't reliable, since the edges were corrected after the charge had settled, and the k-mesh misses the band's extremum. It means that there is little or no barrier, and that the other is about the gap.", "The joined cell has rearranged, moving an atom of Cd in CdTe by 2.2 Å, and another search could end elsewhere.", "Alone, the slab of CdTe has rearranged, moving an atom of Cd by 1.6 Å. Its bare levels are that slab's, and the work is measured against it."]}, "run_times": ["structure search with the learned potential PET-MAD and D3 (68 atoms): 165 s on 16 vCPUs (AMD EPYC).", "r²SCAN+rVV10 potentials and edges of a bulk crystal in our DFT code (2 atoms): 4 s on 16 vCPUs (AMD EPYC).", "HSE06 band edges of a bulk crystal in our DFT code (2 atoms): 9 s on 16 vCPUs (AMD EPYC).", "r²SCAN+rVV10 relaxation of a slab in our DFT code, 5 runs (28 to 68 atoms): 28 to 376 s each on 16 vCPUs (AMD EPYC).", "r²SCAN+rVV10 single point of a slab in our DFT code, 5 runs (28 to 68 atoms): 44 to 200 s each on 16 vCPUs (AMD EPYC)."]}